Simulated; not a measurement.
{"formula": "Y6Mg23Rh", "space_group": "Fm-3m", "property": "Bader charges", "method": {"name": "r²SCAN, with Bader's analysis of the density", "program": "our DFT code", "known_error": "In our tests on over 100 crystals, our DFT code's and VASP's mean charges of an element differed by 0.01 e in the median, and by about 0.3 e at most, in perchlorates, where our DFT code's match a calculation with all the electrons."}, "notes": ["Sites are numbered by element in the order of the structure's list, and are given only where an element's atoms differ by 0.05 e or more.", "A Bader charge is not an oxidation state: in a salt it's usually smaller, and in an alloy it also counts how the atoms share the space.", "Our own script averages the atoms' charges, and gives any maximum of the density on a bond between two like atoms of a non-metal or metalloid to those atoms.", "Electrons between the atoms, as in an electride, count as an atom's unless the density has a maximum there."], "values": {"mean_charges_e": {"Y": 1.39, "Mg": -0.24, "Rh": -2.74}, "charges_of_unlike_sites_e": {"Mg1": -1.72, "Mg2": -0.17, "Mg3": 0.67, "Mg4": -1.03}, "mean_basin_volumes_Å3": {"Y": 21.2, "Mg": 24.6, "Rh": 37.5}}, "structure": {"cell": {"a": 14.299}, "sites": [["Y", "24e", 0.3065, 0, 0], ["Mg", "4a", 0, 0, 0], ["Mg", "24d", 0, 0.25, 0.25], ["Mg", "32f", 0.1204, 0.1204, 0.1204], ["Mg", "32f", 0.3298, 0.3298, 0.3298], ["Rh", "4b", 0.5, 0.5, 0.5]], "relaxed_in": "r²SCAN", "starting_structure": "a guess, made by putting other elements into another crystal's structure, and relaxing or resizing it with learned potentials"}, "ground_state": {"method": "r²SCAN", "program": "our DFT code", "energy_above_hull_meV_per_atom": 0, "magnetic_order": "none"}, "run_times": {"this_property": ["Our DFT code, r²SCAN single point with Bader charges (30 atoms, 5×5×5 k-mesh): 34 s on 16 vCPUs (Intel Xeon)."]}}